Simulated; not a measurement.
{"formula": "CmTc2O8", "space_group": "P-3m1", "property": "band gap", "method": {"name": "HSE06, without phonons or spin–orbit coupling", "program": "dft"}, "notes": ["HSE06 exaggerates a metal's splitting of the spins, and can make a half-metal of one that really has no such gap, or no moments.", "The calculation keeps the crystal's symmetry, so it could miss a gap that needs orbitals or charges to order, or atoms to pair.", "Spin–orbit coupling, which is left out, can open a gap in a partly filled 4d or 5d shell.", "The remaining notes are on the crystal's structure and ground state.", "Nearly all the compounds of Cm from which the hull is built are copies of like elements' compounds, so a missing competing phase is likelier than usual.", "Without a U, r²SCAN+rVV10 can turn an insulating oxide or halide with moments into a metal."], "caution": "Some of these results are doubtful; see the notes after them.", "values": {"band_gap_eV": 0.0, "gap_of_one_spin_eV": 4.37}, "structure": {"cell": {"a": 6.282, "c": 4.909}, "sites": [["Cm", "1a", 0, 0, 0], ["Tc", "2d", "1/3", "2/3", 0.3596], ["O", "2d", "1/3", "2/3", 0.7055], ["O", "6i", 0.1805, 0.8195, 0.2502]], "relaxed_in": "r²SCAN+rVV10", "starting_structure": "a guess, made by putting other elements into another crystal's structure, with its cell estimated from like compounds, by learned potentials and a fit to DFT's volumes"}, "ground_state": {"method": "r²SCAN+rVV10", "program": "dft", "energy_above_hull_meV_per_atom": 0, "band_gap_eV": 0.0, "band_gap_with_spin_orbit_eV": 0.0, "magnetic_order": "ferromagnetic"}, "notes_on_the_results": {"notes": ["It is a half-metal in HSE06: the minority spin has a gap of 4.37 eV, with the Fermi level about 4.0 eV above the gap's lower edge.", "HSE06's state is the lower of two that were found with the d or f orbitals filled differently, by 8 meV per atom.", "In r²SCAN+rVV10 it is a half-metal too.", "The remaining notes are on the crystal's structure and ground state.", "The crystal's relaxation began in space group P-3 with 11 atoms in the primitive cell, and ended within 0.03 Å of the higher symmetry of space group P-3m1.", "The ground state's Fermi level lies about 0.6 eV above a gap of about 1.9 eV, with 1 electron between them for every 11 atoms.", "Spin–orbit coupling takes the ground state's density of states at the Fermi level from 0.39 to 0.52 per eV per atom.", "r²SCAN+rVV10 can choose the wrong magnetic order in a metal."], "on_the_method": {"known_error": "In our tests HSE06 and r²SCAN disagreed on which magnets are half-metals, as on Co₂MnSi and Co₂FeSi, and we have no test of one spin's gap against measurement."}}, "run_times": {"this_property": ["HSE06 single point with band energies, 2 runs (11 atoms, 96 k-points, bands at 6 k-points, spin-polarised): 1.8 to 9.3 min each on 16 vCPUs (AMD EPYC).", "PBEsol+U single point, 6 runs (11 atoms, 18 k-points, spin-polarised): 7 to 70 s each on 4 vCPUs (Intel Xeon), summing to 2.1 min.", "PBEsol+U search for the lowest filling of the orbitals (11 atoms, 18 k-points, spin-polarised, light settings): 2.2 min on 4 vCPUs (Intel Xeon).", "Together these used 3.3 vCPU-hours."]}}